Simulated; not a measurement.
{"material": "I4/mmm Mn₃Ga(001) on F-43m ZnTe(100)", "family": "metals on semiconductors and insulators", "design": {"substrate": "ZnTe", "film": "Mn3Ga", "fit": 1}, "method": "One abrupt interface between two stoichiometric slabs in vacuum, at 0 K, with the film strained to the substrate. Indices are on the axes of each space group's standard setting. Each crystal was relaxed beforehand in r²SCAN+rVV10 in VASP. The learned potential PET-MAD ranked its faces and endings, and with D3 chose the arrangement, and but for magnetic metals and some other magnets set the film's thinning and inner displacements and each slab's far face, which DFT holds as they are. r²SCAN+rVV10 in our DFT code (PAW, 480 eV, dipole correction) relaxed up to 6 Å on each side of the interface, and the same atoms of each slab alone, for up to three pairs of endings. The values are those of the pair with the highest work of separation less the cost of its two cuts, which is the potential's less what the bare slabs gain in DFT. Band edges are those of the unstrained bulk crystals in HSE06, plus any spin–orbit shift from r²SCAN in VASP, lined up by the atoms' potentials in each slab's middle, and followed to the interface along any field there.", "check_against_measurements": {"summary": "The barriers were compared with published measurements on 249 pairs, whatever face was measured and with a pair's two barriers related by its measured gap, and were 0.45 eV off for electrons and 0.53 for holes (root mean square), with the largest misses on wide gaps. Their differences between two substrates under one metal beat predicting none, though for electrons only narrowly without the gaps of over 5 eV, but those between two metals on one substrate didn't: they were 0.44 eV off against 0.38, though 70% of those measured at 0.2 eV or more had the right sign. The works were compared with those of 62 pairs, mostly from liquid drops on ceramics or glass and then raised by 28% (the median by which the solid metals' calculated surface energies exceed their liquids' measured surface tensions), and were 0.76 J/m² too high on average, most of all on nitrides, SiC and diamond, and their differences were worse than predicting none (1.04 against 0.54 J/m²). The dipole is unchecked. Where two metals' barriers were calculated to differ by 0.65 eV or more, the measured difference was typically a third of that, so a ranking of metals is the calculation's, and may not hold in real contacts. The 25 electron barriers that were calculated at 0.6 eV or less, with 1.5 eV or more for holes, were 0.5 eV too low on average. About a fifth of the library was added after this comparison: most of its magnets, ordered alloys and semimetals, every crystal of over 24 atoms, and those with Pr, Nd or a noble gas. Eleven electron barriers with those metals, seven of them Cr's, were then 0.77 eV off, or 0.43 without Cr on BN, which was 2.2 eV too low. Three more were stopped unfinished.", "properties": {"electron barrier": {"bar": "missed, with an error in a change of substrate of 0.63 eV, against a bar of 0.40 and 1.31 for predicting no change", "least_change_taken_as_resolved": "0.65 eV"}, "hole barrier": {"bar": "missed, with an error in a change of substrate of 0.80 eV, against a bar of 0.40 and 1.71 for predicting no change", "least_change_taken_as_resolved": "0.8 eV"}}, "failed": {"a barrier's change between two metals on one substrate": "an error of 0.44 eV, against a bar of 0.40 and 0.38 for predicting no change", "work of separation": "an error in a change of 1.04 J/m², against a bar of 0.45 and 0.54 for predicting no change"}}, "known_limit": "Against measurements of liquid metals on crystals with a gap, this method's works of separation did worse than predicting no change. They are those of ideal, clean faces, and can be many times the measured ones, above all on diamond, SiC and nitrides. Our DFT code often warns that a k-mesh, which is shifted off Γ, lacks the crystal's symmetry. For 107 bulk crystals with that warning, the HSE06 gaps were within 0.1 eV of VASP's. Its effect on the slabs is untested.", "warnings": ["r²SCAN often makes a magnetic metal's moments too large, as it may Mn₃Ga's.", "Nothing tests how far the two crystals would react in time, or whether this interface could be grown. Other faces, endings or oxygen contents can give very different values."], "caution": "Some of these results are doubtful; see the notes after them.", "substrate": {"formula": "ZnTe", "space_group": "F-43m", "lattice_lengths_A": [6.085, 6.085, 6.085], "face": "(100)", "cells_in_the_ending": 2, "outer_planes_before_relaxing": "Te, Zn₂ at 1.5 Å", "on_the_relaxed_bare_face": "each element's outermost atom lies at a depth of 0.0 Å for Te and 1.9 Å for Zn", "hse06_gap_eV": 2.03, "r2scan_rvv10_gap_without_spin_orbit_coupling_eV": 1.83, "spin_orbit_coupling_included": true, "bare_ionisation_energy_eV": 6.17, "bare_electron_affinity_eV": 4.14}, "film": {"formula": "Mn3Ga", "space_group": "I4/mmm", "lattice_lengths_A": [3.802, 3.802, 7.279], "face": "(001)", "cells_in_the_ending": 1, "outer_planes_before_relaxing": "Mn₂, MnGa at 1.8 Å", "on_the_relaxed_bare_face": "each element's outermost atom lies at a depth of 0.0 Å for Mn and 1.9 Å for Ga", "note": "The lattice lengths are the unstrained crystal's, and the bare levels the strained film's.", "bare_work_function_eV": 4.25}, "fit": "5 cells of Mn₃Ga(001) on 4 of ZnTe(100), with [2-10] along [01-1], in 74.1 Å² and 128 atoms; the film is strained by +1.2% and +1.2% in the plane and −1.3% along its normal", "values": {"electron_barrier_eV": 1.59, "hole_barrier_eV": 0.44, "work_of_separation_J_per_m2": 1.69, "shortest_distance_across_A": 2.62, "interface_dipole_eV": -1.48}, "standard_errors": {}, "definitions": {"electron_barrier_eV": "The substrate's conduction edge less the Fermi level.", "hole_barrier_eV": "The Fermi level less the substrate's valence edge.", "work_of_separation_J_per_m2": "The energy to part the interface into two relaxed slabs, with the film still strained.", "shortest_distance_across_A": "The shortest distance between an atom of the substrate and one of the film.", "interface_dipole_eV": "How far joining raises the film's levels against the substrate's, from where a common vacuum level puts them."}, "search": ["the learned potential PET-MAD, with D3's dispersion, relaxed 32 placings of 4 pairs of endings, and has a work of separation of 2.44 J/m² for this one", "ZnTe(100) is made neutral by a partly filled outer plane, and ends, before relaxing and in 2 cells of its face, in Te, Zn₂ at 1.5 Å", "Mn₃Ga ends, before relaxing and in one cell of its face, in Mn₂, MnGa at 1.8 Å", "the potential has no spin, and was given V in place of Mn", "in the search, magnetic Mn₃Ga kept its bulk's structure throughout"], "other_endings": ["in the same DFT with ZnTe ending in Zn, Te₂ at 1.5 Å, which ranks 0.26 J/m² behind: electron barrier 1.27 eV, hole barrier 0.76 eV, dipole −0.14 eV and work of separation 1.20 J/m², with a bare ionisation energy of 5.16 eV for ZnTe and Mn–Zn nearest across (its joined cell's furthest atom, of Zn, moved 1.85 Å; less sure, for a rearranged joined cell, a rearranged bare slab and a slab that may have changed form)", "in the same DFT with ZnTe ending in Zn, Te₂ at 1.5 Å and Mn₃Ga ending in MnGa, Mn₂ at 1.8 Å, which ranks 0.59 J/m² behind: electron barrier 1.30 eV, hole barrier 0.74 eV, dipole −0.08 eV and work of separation 0.88 J/m², with a bare ionisation energy of 5.16 eV for ZnTe, a bare work function of 4.35 eV for Mn₃Ga and Mn–Zn nearest across (its joined cell's furthest atom, of Zn, moved 0.47 Å; less sure, for a rearranged bare slab)"], "bonding": "shortest distance across 2.62 Å (Mn–Zn, the film's atom first); contacts within 1.17 times their covalent radii and 0.7 Å of both atoms' shortest: Mn–Zn 10.8 per nm² at 2.62–2.77 Å, Mn–Te 10.8 per nm² at 2.65–2.72 Å", "magnetism": ["bulk Mn₃Ga is ferrimagnetic, with 3.7 µB on Mn (opposed) and 2.9 µB on Mn and 2.0 µB for each formula unit, which came lowest from 10 collinear starts in VASP's r²SCAN before it was relaxed, by 82 meV for each magnetic atom; longer and non-collinear orders weren't tried, and the real crystal's may differ", "in our DFT code's spheres, which differ from VASP's, its magnetic atoms nearest the interface have 3.3 to 3.8 µB on Mn, against 4.0 µB on Mn at the bare face; inside the slab they have 3.0 to 3.6 µB on Mn", "with spins started as in the bulk, the joined cell has 45.1 µB, and its parts 50.7"], "moments_of_the_structures_atoms_bohr_magnetons": [-0.0, -0.0, -0.0, 0.0, -0.0, 0.0, -0.0, 0.0, -0.0, 0.0, 0.0, 0.0, -0.0, -0.0, 0.0, 0.0, 0.0, -0.0, 0.0, 0.01, -0.01, -0.03, -0.03, -0.09, -0.0, -0.0, -0.0, 0.0, -0.0, -0.0, 0.0, -0.0, 0.0, 0.0, 0.0, 0.0, -0.0, 0.0, -0.0, 0.0, -0.0, 0.0, 0.0, 0.01, -0.01, -0.03, -0.03, -0.03, -3.99, 0.06, 2.67, 2.99, -3.61, -0.09, 2.96, 2.97, -3.62, -0.09, 2.71, 2.71, -3.63, -0.1, 3.39, 3.37, -3.99, 0.06, 2.67, 2.99, -3.61, -0.09, 2.96, 2.97, -3.62, -0.09, 2.74, 2.75, -3.62, -0.09, 3.66, 3.72, -3.99, 0.06, 2.67, 2.98, -3.62, -0.09, 2.95, 2.97, -3.62, -0.09, 2.74, 2.71, -3.74, -0.08, 3.79, 3.74, -3.99, 0.06, 2.67, 2.98, -3.62, -0.09, 2.95, 2.97, -3.62, -0.09, 2.72, 2.71, -3.6, -0.09, 3.83, 3.34, -3.99, 0.06, 2.67, 2.99, -3.62, -0.09, 2.96, 2.97, -3.62, -0.09, 2.73, 2.71, -3.62, -0.08, 3.43, 3.66], "structure": {"cell_A": [[0.0, 8.606, 0.0], [-8.606, 0.0, 0.0], [0.0, 0.0, 46.08]], "symbols": "Te Zn Zn Te Te Zn Zn Te Te Zn Zn Te Te Zn Zn Te Te Zn Zn Te Te Zn Zn Te Te Zn Zn Te Te Zn Zn Te Te Zn Zn Te Te Zn Zn Te Te Zn Zn Te Te Zn Zn Te Mn Ga Mn Mn Mn Ga Mn Mn Mn Ga Mn Mn Mn Ga Mn Mn Mn Ga Mn Mn Mn Ga Mn Mn Mn Ga Mn Mn Mn Ga Mn Mn Mn Ga Mn Mn Mn Ga Mn Mn Mn Ga Mn Mn Mn Ga Mn Mn Mn Ga Mn Mn Mn Ga Mn Mn Mn Ga Mn Mn Mn Ga Mn Mn Mn Ga Mn Mn Mn Ga Mn Mn Mn Ga Mn Mn Mn Ga Mn Mn", "substrate_atoms": 48, "positions_from_the_learned_potential_A": [[-8.6, 6.44, 7.07], [-1.57, 6.46, 9.0], [-2.73, 2.16, 9.0], [-2.15, 4.31, 10.4], [-6.45, 4.31, 10.39], [-4.3, 4.32, 11.93], [-8.6, 4.28, 11.93], [0.0, 6.45, 13.45], [0.0, 2.15, 13.45], [-2.15, 6.45, 14.97], [-2.15, 2.15, 14.97], [-2.15, 4.3, 16.49], [-6.45, 4.3, 16.49], [-4.3, 4.3, 18.01], [0.0, 4.3, 18.01], [0.0, 6.45, 19.53], [0.0, 2.15, 19.53], [-2.2, 6.33, 21.06], [-2.12, 2.23, 21.06], [-2.14, 4.29, 22.68], [-6.4, 4.31, 22.44], [-0.05, 7.83, 24.15], [-7.99, 5.1, 24.4], [-8.6, 2.21, 24.51], [-4.3, 2.14, 7.07], [-5.87, 2.16, 9.0], [-7.03, 6.46, 9.0], [-6.46, 0.01, 10.4], [-2.15, 0.0, 10.39], [-0.0, 0.02, 11.93], [-4.3, 8.58, 11.93], [-4.3, 2.15, 13.45], [-4.3, 6.45, 13.45], [-6.45, 2.15, 14.97], [-6.45, 6.45, 14.97], [-6.45, 0.0, 16.49], [-2.15, 0.0, 16.49], [0.0, 0.0, 18.01], [-4.3, 0.0, 18.01], [-4.3, 2.15, 19.53], [-4.3, 6.45, 19.53], [-6.5, 2.05, 21.05], [-6.42, 6.56, 21.05], [-6.39, 0.01, 22.67], [-2.04, 8.58, 22.45], [-4.45, 3.56, 24.17], [-3.7, 0.8, 24.35], [-4.3, 6.52, 24.53], [-8.59, 2.24, 39.01], [-6.01, 1.38, 39.01], [-6.87, 3.1, 37.21], [-7.73, 0.52, 37.21], [-6.01, 1.38, 35.42], [-8.59, 2.24, 35.42], [-7.73, 0.52, 33.62], [-6.87, 3.1, 33.62], [-8.59, 2.24, 31.83], [-6.01, 1.38, 31.83], [-6.87, 3.1, 30.03], [-7.73, 0.52, 30.03], [-6.01, 1.38, 28.23], [-8.59, 2.24, 28.23], [-7.73, 0.52, 26.44], [-6.87, 3.1, 26.44], [-5.15, 3.97, 39.01], [-2.57, 3.1, 39.01], [-3.43, 4.83, 37.21], [-4.29, 2.24, 37.21], [-2.57, 3.1, 35.42], [-5.15, 3.97, 35.42], [-4.29, 2.24, 33.62], [-3.43, 4.83, 33.62], [-5.15, 3.97, 31.83], [-2.57, 3.1, 31.83], [-3.43, 4.83, 30.03], [-4.29, 2.24, 30.03], [-2.57, 3.1, 28.23], [-5.15, 3.97, 28.23], [-4.29, 2.24, 26.44], [-3.43, 4.83, 26.44], [-6.87, 7.41, 39.01], [-4.29, 6.55, 39.01], [-5.15, 8.27, 37.21], [-6.01, 5.69, 37.21], [-4.29, 6.55, 35.42], [-6.87, 7.41, 35.42], [-6.01, 5.69, 33.62], [-5.15, 8.27, 33.62], [-6.87, 7.41, 31.83], [-4.29, 6.55, 31.83], [-5.15, 8.27, 30.03], [-6.01, 5.69, 30.03], [-4.29, 6.55, 28.23], [-6.87, 7.41, 28.23], [-6.01, 5.69, 26.44], [-5.15, 8.27, 26.44], [-3.43, 0.52, 39.01], [-0.85, 8.27, 39.01], [-1.71, 1.38, 37.21], [-2.57, 7.41, 37.21], [-0.85, 8.27, 35.42], [-3.43, 0.52, 35.42], [-2.57, 7.41, 33.62], [-1.71, 1.38, 33.62], [-3.43, 0.52, 31.83], [-0.85, 8.27, 31.83], [-1.71, 1.38, 30.03], [-2.57, 7.41, 30.03], [-0.85, 8.27, 28.23], [-3.43, 0.52, 28.23], [-2.57, 7.41, 26.44], [-1.71, 1.38, 26.44], [-1.71, 5.69, 39.01], [-7.73, 4.83, 39.01], [-8.59, 6.55, 37.21], [-0.85, 3.97, 37.21], [-7.73, 4.83, 35.42], [-1.71, 5.69, 35.42], [-0.85, 3.97, 33.62], [-8.59, 6.55, 33.62], [-1.71, 5.69, 31.83], [-7.73, 4.83, 31.83], [-8.59, 6.55, 30.03], [-0.85, 3.97, 30.03], [-7.73, 4.83, 28.23], [-1.71, 5.69, 28.23], [-0.85, 3.97, 26.44], [-8.59, 6.55, 26.44]], "relaxed_positions_A": [[-8.6, 6.44, 7.07], [-1.57, 6.46, 9.0], [-2.73, 2.16, 9.0], [-2.15, 4.31, 10.4], [-6.45, 4.31, 10.39], [-4.3, 4.32, 11.93], [-8.6, 4.28, 11.93], [0.0, 6.45, 13.45], [0.0, 2.15, 13.45], [-2.15, 6.45, 14.97], [-2.15, 2.15, 14.97], [-2.15, 4.3, 16.49], [-6.45, 4.3, 16.49], [-4.3, 4.3, 18.01], [0.0, 4.3, 18.01], [0.0, 6.45, 19.53], [0.0, 2.15, 19.53], [-2.19, 6.45, 21.05], [-2.11, 2.23, 21.05], [-2.04, 4.34, 22.62], [-6.37, 4.3, 22.53], [-0.09, 7.86, 24.18], [-8.32, 5.13, 24.23], [-8.6, 2.19, 24.63], [-4.3, 2.14, 7.07], [-5.87, 2.16, 9.0], [-7.03, 6.46, 9.0], [-6.46, 0.01, 10.4], [-2.15, 0.0, 10.39], [-0.0, 0.02, 11.93], [-4.3, 8.58, 11.93], [-4.3, 2.15, 13.45], [-4.3, 6.45, 13.45], [-6.45, 2.15, 14.97], [-6.45, 6.45, 14.97], [-6.45, 0.0, 16.49], [-2.15, 0.0, 16.49], [0.0, 0.0, 18.01], [-4.3, 0.0, 18.01], [-4.3, 2.15, 19.53], [-4.3, 6.45, 19.53], [-6.5, 2.12, 21.04], [-6.41, 6.5, 21.05], [-6.46, 0.02, 22.62], [-2.13, 8.65, 22.53], [-4.25, 3.57, 24.11], [-4.19, 0.81, 24.14], [-4.29, 6.49, 24.57], [-8.6, 2.23, 39.0], [-6.02, 1.37, 39.0], [-6.88, 3.09, 37.21], [-7.74, 0.51, 37.21], [-6.02, 1.37, 35.41], [-8.6, 2.23, 35.41], [-7.74, 0.51, 33.62], [-6.88, 3.09, 33.62], [-8.6, 2.23, 31.82], [-6.02, 1.37, 31.82], [-6.87, 3.09, 30.06], [-7.73, 0.51, 30.06], [-6.02, 1.36, 28.23], [-8.6, 2.23, 28.34], [-7.81, 0.48, 26.5], [-6.88, 3.07, 26.47], [-5.16, 3.95, 39.0], [-2.57, 3.09, 39.0], [-3.43, 4.81, 37.21], [-4.29, 2.23, 37.21], [-2.57, 3.09, 35.41], [-5.16, 3.95, 35.41], [-4.29, 2.23, 33.62], [-3.43, 4.81, 33.62], [-5.16, 3.95, 31.82], [-2.57, 3.09, 31.82], [-3.43, 4.81, 30.05], [-4.3, 2.23, 30.05], [-2.57, 3.09, 28.24], [-5.16, 3.92, 28.29], [-4.29, 2.22, 26.37], [-3.39, 4.77, 26.45], [-6.88, 7.39, 39.0], [-4.29, 6.53, 39.0], [-5.16, 8.25, 37.21], [-6.02, 5.67, 37.21], [-4.29, 6.53, 35.41], [-6.88, 7.39, 35.41], [-6.02, 5.67, 33.62], [-5.16, 8.25, 33.62], [-6.88, 7.39, 31.82], [-4.29, 6.53, 31.82], [-5.16, 8.26, 30.05], [-6.01, 5.67, 30.05], [-4.29, 6.53, 28.28], [-6.89, 7.39, 28.3], [-6.06, 5.62, 26.41], [-5.2, 8.27, 26.43], [-3.43, 0.51, 39.0], [-0.85, 8.25, 39.0], [-1.71, 1.37, 37.21], [-2.57, 7.39, 37.21], [-0.85, 8.25, 35.41], [-3.43, 0.51, 35.41], [-2.57, 7.39, 33.62], [-1.71, 1.37, 33.62], [-3.43, 0.51, 31.82], [-0.85, 8.25, 31.82], [-1.72, 1.36, 30.06], [-2.58, 7.39, 30.05], [-0.87, 8.24, 28.27], [-3.43, 0.52, 28.29], [-2.54, 7.44, 26.4], [-1.71, 1.39, 26.49], [-1.71, 5.67, 39.0], [-7.74, 4.81, 39.0], [-8.6, 6.53, 37.21], [-0.85, 3.95, 37.21], [-7.74, 4.81, 35.41], [-1.71, 5.67, 35.41], [-0.85, 3.95, 33.62], [-8.6, 6.53, 33.62], [-1.71, 5.67, 31.82], [-7.74, 4.81, 31.82], [-8.6, 6.53, 30.06], [-0.86, 3.95, 30.06], [-7.73, 4.82, 28.28], [-1.7, 5.67, 28.29], [-0.78, 3.95, 26.48], [-8.6, 6.52, 26.43]], "largest_force_eV_per_A": 0.103}, "notes_on_the_results": {"warnings": ["ZnTe's bare levels, and so the dipole, are those of its partly filled plane, and may be far from a real surface's. So may the line-up, where the crystals hardly bond."]}, "run_times": ["structure search with the learned potential PET-MAD and D3 (128 atoms): 365 s on 16 vCPUs (AMD EPYC).", "r²SCAN+rVV10 potentials and edges of a bulk crystal in our DFT code (2 atoms): 4 s on 16 vCPUs (AMD EPYC).", "HSE06 band edges of a bulk crystal in our DFT code (2 atoms): 26 s on 16 vCPUs (Intel Xeon).", "r²SCAN+rVV10 relaxation of a slab in our DFT code, 7 runs (48 to 128 atoms): 79 to 3,509 s each on 16 vCPUs (Intel Xeon).", "r²SCAN+rVV10 single point of a slab in our DFT code (128 atoms): 3,997 s on 60 vCPUs (Intel Xeon).", "r²SCAN+rVV10 single point of a slab in our DFT code, 4 runs (48 to 80 atoms): 78 to 290 s each on 16 vCPUs (Intel Xeon).", "r²SCAN+rVV10 single point of a slab in our DFT code, 2 runs (128 atoms): 366 to 1,204 s each on 60 vCPUs (AMD EPYC, Intel Xeon)."]}